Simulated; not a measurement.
{"film": "amorphous Sn–Zn oxide (Sn:Zn = 1:1)", "defect": "an oxygen vacancy", "series": "Oxygen vacancies in amorphous Sn–Zn oxide (Sn:Zn = 1:1), from site to site", "method": "Plane-wave PAW DFT in our DFT code, at the one k-point (¼, ¼, ¼) and at the film's own fixed lattice. r²SCAN found the structures, with the middle of a smooth cutoff at 330 eV in the searches and then at 540 eV. HSE06, DD-PBE0 and HISS are single points at those structures, at 510 eV. DD-PBE0 has 1/ε∞ = 0.263 of exact exchange, by the film's calculated ε∞, and HISS is a double range-separated hybrid. An even number of electrons was relaxed without spin, and then tested for a lower magnetic state in r²SCAN, but in the hybrids only at saddles with a narrow gap. \"HSE06, relaxed\" is no single point, but has each structure converged again in HSE06. At each charge DFT relaxed starting structures about the site, and for a full shell that stayed there a learned potential proposed more. The lowest form at the site was taken, which needn't be the lowest in the cell. Where hops were searched, it then settled, step by step, into any lower minimum that it reaches with its electrons kept, either over less than 0.2 eV or, if that minimum is no hop away, by a way no higher than its lowest hop. Values are for the settled form unless they say otherwise. A vacancy lies at that O site of the perfect film which is left over when all O are matched to those by the least movement, so it can move while trapped electrons stay on some of the same metals. An ionised one often settles at another site, and its main level then includes that move. Annealing, which wasn't done, would let an ionised one find lower sites and the glass close up further about it, and so raise its levels. Where no other start held two electrons, some moved metals or an O by 1 to 3 Å to make room for them, and how fast such a form arises is unknown. A hop moves an O or H by over 1.5 Å to another site, or changes what an H is bonded to. It keeps any trapped electrons at every minimum and saddle on its way, and in r²SCAN has a barrier back of at least 0.15 eV. Its barrier is r²SCAN's highest saddle over the start, with no zero-point energy or correction for images. Where it has several, those within 0.1 eV of that one were tested too, and some lower ones, as where its prefactor is large. Its rate adds the waiting time over any of them that lengthens the wait by a quarter or more in some method. An untested one may still be the slowest. A rate is along that one way, and counts no time in any minimum but the start. A hop's end may fall further. A single hop may be undone, so these aren't the activation energies of diffusion. Climbing-image nudged elastic bands (NEBs) ran towards the likeliest neighbouring minima. A saddle was sought at each hump, and any that converged was relaxed down both sides, until saddles, or NEBs with no hump, joined the two ends, or a few rounds had run. The lowest hops found are given, with each sort of end in turn. Rates are from harmonic transition-state theory with quantum modes and no thermal expansion, times Skodje and Truhlar's tunnelling factor for a parabolic barrier. A prefactor is one saddle's rate divided by exp(−barrier/kT), so it includes the zero-point energy, which the barrier leaves out. Every method's rate has r²SCAN's prefactor, in which any other mode within 15 cm⁻¹ of zero counts as 15. The modes are the whole cell's, at the lower cutoff. Structures and charges are r²SCAN's. A metal counts as bonded to O and to H within 2.6 and 2.35 Å for Sn and 2.5 and 2.25 Å for Zn. A bond to O is broken or made if it passes that by 0.15 Å on both sides. Coordinates are in Å from the O, the vacant site, the H or the middle of two H.", "film's_making": "The film is modelled by 6 cubic and periodic cells of 155 atoms, with no surface and no hydrogen of their own. They're fully oxidised (Sn at +4, Zn at +2), so no cation dopes them, and they have no carriers. A learned potential cooled each from a melt, at 30 K/ps from 1,900 to 700 K, at no pressure. Its cations began mixed at random, and cells so small can't show whether they would separate. r²SCAN relaxed the cells to zero pressure, though a cube keeps a shear stress, mostly of 1 to 2 GPa, and aged them: it put a vacancy (neutral, and +2) or a proton at each O, or a hydride beside each metal atom, relaxed, undid that and relaxed again, and kept forms that were over 0.04 eV lower with no O–O or metal–metal bond. A wider search can still find lower ones. A sputtered or ALD film isn't made so, and its structure may differ.", "known_errors": "A random sample of defects was repeated, across some tens of amorphous oxides of In or Sn with various other cations. At the same structures, 55 r²SCAN barriers differed in VASP by 0.04 eV (root mean square; 5% of their mean). Against the RPA at the same structures, 227 barriers differed by 14% of their mean in r²SCAN, 8% in HSE06, 7% in DD-PBE0 and 18% in HISS (root mean squares). On average r²SCAN's were 7% lower, and HISS's 7% higher. The following tests are of the same methods in amorphous In–Ga–Zn oxides, and not in this film. At 34 sites r²SCAN's search was repeated with twice the effort and another seed. Of their 50 lowest barriers, 37 stayed within 0.05 eV. The rest moved by a median of 24%, and three several-fold, mostly as the defect began in another form. At the full cutoff and with opposite finite differences, 12 hops' r²SCAN prefactors moved by 0.08 of a decade (root mean square; 20%), but the harmonic approximation itself wasn't tested. Converged again in cells eight times as large, in r²SCAN at the lower cutoff, 61 barriers moved by 0.10 eV (root mean square; 12% of their mean), and most where the defect rearranges the film widely. Nine more had saddles whose filled level lay over r²SCAN's conduction edge or within 0.3 eV of it, and at least four of those ionised. Even with their electrons kept at the defect, the nine fell by 25% on average (17% in HSE06 at those structures), and two by over 75%. ", "lab_check": "Nothing that this method gives for defects in this film has been checked against measurements. Against six measured amorphous oxides with Sn or Mg, HSE06's gaps were on average 31% too narrow, and HISS's and DD-PBE0's 12 and 15% off (root mean squares). What follows is of the same method in oxides of In, Ga and Zn alone. We found no measured barrier or rate that is known to be this defect's, so these values are unchecked. Models of films' anneals and transistors' drift that were built on like calculations have missed their tests against measurements.", "cell": {"atoms": "Sn31 Zn31 O93", "side_Å": 12.39, "film's_density_g/cm³": 6.2}, "site": "cell 2, site 137 (Sn2Zn), an O that was chosen at random, apart from its cell's others", "charges": [{"charge": "+2", "start": {"vacant_O_site_in_the_perfect_film": {"its_metals_(and_how_many_O_each_has)": "Zn at 2.01 Å (4 O), Sn at 2.06 Å (6 O), Sn at 2.09 Å (6 O)", "Bader_charge_e": -1.32, "electron's_potential_energy_over_the_mean_at_O_eV": -0.03}}, "search": "13 relaxations at neighbouring places, 17 NEBs and 21 saddles", "hops": [{"hop": "the vacancy moves", "saddles_on_the_way": 2, "film's_change": {"furthest_move": "O by 2.47 Å", "move_over_0.5_Å": "6 O and 3 Sn", "bonds_broken": "1 Sn–O and 7 Zn–O", "bonds_made": "2 Sn–O and 3 Zn–O"}, "saddle": {"its_unstable_mode_moves_most": "O", "moving_O's_metals": "Sn at 2.00 Å (5 O), Zn at 2.01 Å (4 O), Zn at 2.18 Å (5 O), Sn at 2.59 Å (6 O)", "atoms_within_3.5_Å_of_the_moving_O_xyz": "O 0.00 0.00 0.00; Sn -1.96 -0.08 0.40; Zn 0.88 -1.53 -0.95; Zn -0.24 1.55 -1.51; Sn 2.33 0.84 0.76; O 1.68 1.96 -0.76; O 2.57 -0.63 -0.61; O -2.19 1.28 -1.01; O 0.54 -2.83 0.65; O -2.05 -2.06 0.86; Zn 0.94 -1.84 2.24; O -2.52 1.33 1.67", "imaginary_wavenumber_cm⁻¹": 73}, "end": {"metals_about_the_emptied_site": "SnZn3"}, "end_over_the_start_eV": {"r²SCAN": -0.82, "HSE06": -0.72, "DD-PBE0": -0.71, "HISS": -0.63}, "barrier's_range_across_methods": {"eV": 0.33, "percent_of_their_mean": 89}, "zero-point_change_eV": -0.07, "other_saddles_that_slow_it": [{"over_r²SCAN's_highest_eV": {"r²SCAN": -0.13, "HSE06": -0.23, "DD-PBE0": -0.23, "HISS": -0.3}, "imaginary_wavenumber_cm⁻¹": 66, "zero-point_change_eV": -0.03, "prefactor_THz": {"100 °C": 10.0, "250 °C": 9.1, "400 °C": 8.7}}], "rates": {"100 °C": {"prefactor_THz": 81.0, "log10_of_the_rate_per_second": {"r²SCAN": 11.1, "HSE06": 8.9, "DD-PBE0": 8.7, "HISS": 6.7}, "range_in_decades": 4.4}, "250 °C": {"prefactor_THz": 63.0, "log10_of_the_rate_per_second": {"r²SCAN": 11.7, "HSE06": 10.2, "DD-PBE0": 10.0, "HISS": 8.6}, "range_in_decades": 3.1}, "400 °C": {"prefactor_THz": 56.0, "log10_of_the_rate_per_second": {"r²SCAN": 12.0, "HSE06": 10.9, "DD-PBE0": 10.8, "HISS": 9.7}, "range_in_decades": 2.3}}, "notes": ["At the saddle, relaxing in HSE06 led to another structure, with a move of 0.8 Å, so that has no value.", "At the end, relaxing in HSE06 led to another structure, with a move of 0.8 Å, so that has no value.", "Its rates count the other saddle given too, while the barrier and the prefactor beside them are those of r²SCAN's highest alone. A height over it is from single points at both saddles, as the search left them, with spin tested only at a narrow gap."]}, {"hop": "the vacancy moves", "saddles_on_the_way": 2, "film's_change": {"furthest_move": "O by 2.68 Å", "move_over_0.5_Å": "4 O, 2 Zn and 3 Sn", "bonds_broken": "1 Sn–O and 4 Zn–O", "bonds_made": "2 Sn–O and 3 Zn–O"}, "saddle": {"its_unstable_mode_moves_most": "O", "moving_O's_metals": "Zn at 1.94 Å (4 O), Zn at 2.03 Å (4 O), Sn at 2.03 Å (5 O)", "atoms_within_3.5_Å_of_the_moving_O_xyz": "O 0.00 0.00 0.00; Zn -1.05 -0.88 -1.37; Zn -0.75 -1.01 1.59; Sn 0.87 1.74 0.56; O 1.67 0.44 1.87; O -1.36 -2.26 0.18; O 0.30 2.50 -1.16; Zn 2.09 -1.22 -1.36; O -2.50 0.38 -1.62; O 2.23 -2.04 0.35; O 0.11 2.81 2.05", "imaginary_wavenumber_cm⁻¹": 80}, "end": {"metals_about_the_emptied_site": "SnZn2"}, "end_over_the_start_eV": {"r²SCAN": 0.15, "HSE06": 0.28, "DD-PBE0": 0.29, "HISS": 0.41, "HSE06, relaxed": 0.27}, "barrier_eV": {"HSE06": 0.67, "DD-PBE0": 0.67, "HISS": 0.73, "HSE06, relaxed": 0.67}, "barrier's_range_across_methods": {"eV": 0.12, "percent_of_their_mean": 17}, "zero-point_change_eV": -0.01, "rates": {"100 °C": {"prefactor_THz": 3.4, "log10_of_the_rate_per_second": {"r²SCAN": 4.2, "HSE06": 3.5, "DD-PBE0": 3.4, "HISS": 2.7, "HSE06, relaxed": 3.5}, "range_in_decades": 1.6}, "250 °C": {"prefactor_THz": 3.4, "log10_of_the_rate_per_second": {"r²SCAN": 6.6, "HSE06": 6.1, "DD-PBE0": 6.0, "HISS": 5.5, "HSE06, relaxed": 6.1}, "range_in_decades": 1.1}, "400 °C": {"prefactor_THz": 3.4, "log10_of_the_rate_per_second": {"r²SCAN": 7.9, "HSE06": 7.5, "DD-PBE0": 7.5, "HISS": 7.1, "HSE06, relaxed": 7.5}, "range_in_decades": 0.9}}}, {"hop": "the vacancy moves", "saddles_on_the_way": 2, "film's_change": {"furthest_move": "O by 2.70 Å", "move_over_0.5_Å": "8 O, 2 Sn and 2 Zn", "bonds_broken": "2 Sn–O and 3 Zn–O", "bonds_made": "3 Sn–O and 2 Zn–O"}, "saddle": {"its_unstable_mode_moves_most": "O", "moving_O's_metals": "Sn at 1.91 Å (5 O), Zn at 1.98 Å (4 O), Zn at 2.11 Å (4 O)", "atoms_within_3.5_Å_of_the_moving_O_xyz": "O 0.00 0.00 0.00; Sn -0.43 -1.06 -1.53; Zn -0.05 -0.88 1.78; Zn 1.42 1.48 0.51; O 0.89 0.74 2.19; O -0.87 0.67 -2.50; Zn -1.01 2.32 -1.38; O -2.47 -1.33 -1.04; Sn -2.97 -0.13 0.63; O 0.89 2.85 -0.75; O -1.93 -1.19 2.11; O -2.26 1.30 1.79; O -0.42 -3.04 -0.85; O 0.96 -2.52 1.72; O 0.98 -1.31 -2.88; O 3.31 0.93 0.66", "imaginary_wavenumber_cm⁻¹": 79}, "end": {"metals_about_the_emptied_site": "Sn2Zn2"}, "end_over_the_start_eV": {"r²SCAN": -0.6, "HSE06": -0.51, "DD-PBE0": -0.51, "HISS": -0.48, "HSE06, relaxed": -0.52}, "barrier_eV": {"HSE06": 0.8, "DD-PBE0": 0.82, "HISS": 0.97, "HSE06, relaxed": 0.79}, "barrier's_range_across_methods": {"eV": 0.32, "percent_of_their_mean": 39}, "zero-point_change_eV": -0.06, "rates": {"100 °C": {"prefactor_THz": 76.0, "log10_of_the_rate_per_second": {"r²SCAN": 5.0, "HSE06": 3.1, "DD-PBE0": 2.8, "HISS": 0.7, "HSE06, relaxed": 3.2}, "range_in_decades": 4.3}, "250 °C": {"prefactor_THz": 64.0, "log10_of_the_rate_per_second": {"r²SCAN": 7.5, "HSE06": 6.1, "DD-PBE0": 5.9, "HISS": 4.4, "HSE06, relaxed": 6.2}, "range_in_decades": 3.1}, "400 °C": {"prefactor_THz": 60.0, "log10_of_the_rate_per_second": {"r²SCAN": 8.9, "HSE06": 7.8, "DD-PBE0": 7.6, "HISS": 6.5, "HSE06, relaxed": 7.8}, "range_in_decades": 2.4}}}]}, {"charge": "0", "start": {"vacant_O_site_in_the_perfect_film": {"its_metals_(and_how_many_O_each_has)": "Zn at 2.01 Å (4 O), Sn at 2.06 Å (6 O), Sn at 2.09 Å (6 O)", "Bader_charge_e": -1.32, "electron's_potential_energy_over_the_mean_at_O_eV": -0.03}, "trapped_electrons": {"of_the_highest_filled_level": "Sn with 5 O has 32% (and gains 1.04 e)"}}, "search": "14 relaxations at neighbouring places, 24 NEBs and 25 saddles", "ionising": "It can give electrons to the conduction band. In r²SCAN the lowest such way found has its top 0.64 eV over the start. That is only an upper bound, and has no rate, since the band lies well over its true edge at this k-point. That way is lower than any hop that was found at this charge, so in r²SCAN it would probably ionise first.", "hops": [{"hop": "the vacancy moves", "saddles_on_the_way": 3, "film's_change": {"furthest_move": "O by 2.92 Å", "move_over_0.5_Å": "5 O, 3 Zn and 2 Sn", "bonds_broken": "2 Sn–O and 6 Zn–O", "bonds_made": "2 Sn–O and 4 Zn–O"}, "saddle": {"its_unstable_mode_moves_most": "O", "moving_O's_metals": "Sn at 1.92 Å (5 O), Zn at 2.03 Å (4 O), Zn at 2.11 Å (4 O)", "atoms_within_3.5_Å_of_the_moving_O_xyz": "O 0.00 0.00 0.00; Sn -1.04 -0.79 -1.40; Zn -0.74 -0.50 1.82; Zn 0.90 1.81 0.62; O 0.17 1.12 2.28; Zn 1.54 -2.12 0.46; O 0.17 -2.21 1.83; O -1.47 0.99 -2.32; O -1.07 -2.77 -0.71; Sn 2.96 -0.09 -0.82; O 2.76 1.33 0.83; O 0.21 3.13 -0.63; O -0.07 -1.31 -3.05; O -3.06 -0.97 -0.89; Zn -1.65 2.68 -1.29; O 2.20 0.98 -2.48; O -2.62 -0.85 2.13; Zn 0.50 0.82 -3.35", "imaginary_wavenumber_cm⁻¹": 73}, "end": {"trapped_electrons": {"of_the_highest_filled_level": "Sn with 5 O has 23% (and gains 0.87 e), Zn with 3 O has 10% (and gains 0.15 e)", "closest_of_those_metals": "Sn–Zn at 2.72 Å, against 3.17 in the perfect film"}, "metals_about_the_emptied_site": "Sn2Zn2"}, "end_over_the_start_eV": {"r²SCAN": -0.95, "HSE06": -0.86, "DD-PBE0": -0.86, "HISS": -0.85, "HSE06, relaxed": -0.86}, "barrier_eV": {"HSE06": 1.02, "DD-PBE0": 1.07, "HISS": 1.29, "HSE06, relaxed": 1.06}, "barrier's_range_across_methods": {"eV": 0.49, "percent_of_their_mean": 46}, "zero-point_change_eV": -0.08, "rates": {"100 °C": {"prefactor_THz": 450.0, "log10_of_the_rate_per_second": {"DD-PBE0": 0.2, "HISS": -2.8}, "range_in_decades": 2.9}, "250 °C": {"prefactor_THz": 350.0, "log10_of_the_rate_per_second": {"DD-PBE0": 4.2, "HISS": 2.1}, "range_in_decades": 2.1}, "400 °C": {"prefactor_THz": 320.0, "log10_of_the_rate_per_second": {"DD-PBE0": 6.5, "HISS": 4.8}, "range_in_decades": 1.6}}, "notes": ["At the saddle, in r²SCAN, HSE06 and relaxed HSE06, the highest filled level lies over the conduction edge or within 0.3 eV of it, so in a larger cell the band may take its electrons."]}], "notes": ["The search went on past any minimum in which its electrons stayed on the same two metals, or in the same lone pair of a Sn, Sb or Ge, and counted that as its own site."]}], "note_on_the_runs": "A run of rough relaxations has up to four, with the time of all and the steps of the longest.", "run_times": ["rough r²SCAN relaxations of a search, in our DFT code, 8 runs (154 atoms): 132 to 968 s each on 4 vCPUs (AMD EPYC, Intel Xeon).", "rough r²SCAN bands, with their saddles and descents, in our DFT code, 41 runs (154 atoms): 304 to 3,989 s each on 4 vCPUs (AMD EPYC, Intel Xeon).", "r²SCAN saddle search and single point, in our DFT code, 5 runs (154 atoms): 249 to 521 s each on 8 vCPUs (AMD EPYC, Intel Xeon).", "single points in HSE06, DD-PBE0, HISS, with the search for lower states, in our DFT code, 8 runs (154 atoms): 36 to 92 s each on one H100.", "HSE06 saddle search and single point, in our DFT code, 4 runs (154 atoms): 30 to 52 s each on one H100.", "r²SCAN relaxation and single point, in our DFT code, 4 runs (154 atoms): 209 to 555 s each on 8 vCPUs (AMD EPYC, Intel Xeon).", "HSE06 relaxation and single point, in our DFT code, 4 runs (154 atoms): 23 to 31 s each on one H100.", "the whole cell's rough r²SCAN force constants, by finite differences, in our DFT code, 7 runs (154 atoms): 141 to 176 s each on one H100.", "single points in r²SCAN, HSE06, DD-PBE0, HISS, with the search for lower states, in our DFT code, 2 runs (154 atoms): 53 to 61 s each on one H100."]}